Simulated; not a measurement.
{"formula": "SrLa2IrO6", "space_group": "P2_1/c", "property": "phonon spectrum", "method": {"name": "harmonic phonons by finite displacements in r²SCAN", "program": "Our DFT code for the forces and phonopy 4.13 for the interpolation, with our own scripts for the force constants and sums", "known_error": "In our tests of r²SCAN, 11 of 136 crystals with a measured structure had an imaginary mode, and in 7 crystals whose lowest mode was at 20i to 73i cm⁻¹, VASP's lay within 9 cm⁻¹ of it."}, "notes": ["The force constants are from frozen waves at 8 distinct wavevectors, on a superlattice that is at least 11 Å across.", "The LO–TO splitting is from Born charges and ε∞ found by perturbation theory in our DFT code with PBEsol+U, on the crystal as relaxed in PBEsol+U, with a U of 2.5 eV on Ir, so the longitudinal modes and the highest frequency are less sure than the rest.", "The zone's boundary is listed only where a wave doubles the cell.", "The dispersion's lines are in the reciprocal axes of the conventional cell, and run from Γ up to the wave that doubles the primitive cell. A point with * is interpolated, which is least sure for the lowest branches, and can make a real mode imaginary. At ζ = 0 the longitudinal modes have their shift for that direction.", "A negative frequency is an imaginary one.", "Wavevectors q are in the reciprocal axes of the conventional cell.", "The values leave out spin–orbit coupling.", "The remaining notes are on the crystal's structure and ground state.", "The ground state's band edges weren't searched for again with spin–orbit coupling, so its gap with that may be too wide. The ground state's two gaps alone don't show whether spin–orbit coupling has inverted the bands.", "With spin–orbit coupling a gap in r²SCAN is usually too narrow, unless the bands are inverted, so it needn't be nearer the real one than the gap without.", "The magnetic orders were compared without spin–orbit coupling, which is strong on Ir, and can change which is lowest.", "r²SCAN can choose the wrong magnetic order, or give one to a crystal that really has none."], "caution": "Some of these results are doubtful; see the notes after them.", "values": {"has_imaginary_modes": true, "most_imaginary_frequency_cm-1": -54, "most_imaginary_at": "q = (1/2, 0, 0)", "highest_frequency_cm-1": 641, "optical_frequencies_at_gamma_cm-1": [63, 70, 79, 79, 81, 92, 99, 107, 110, 115, 117, 118, 136, 148, 151, 163, 170, 173, 185, 192, 199, 203, 211, 226, 239, 246, 252, 261, 267, 270, 276, 288, 310, 320, 323, 328, 338, 343, 350, 365, 366, 383, 397, 443, 453, 467, 469, 486, 498, 518, 529, 530, 536, 546, 562, 636, 641], "frequencies_at_zone_boundary_cm-1": {"q = (1/2, 0, 0)": [-54, 40, 51, 68, 80, 87, 90, 95, 96, 98, 98, 101, 109, 111, 132, 139, 146, 152, 153, 159, 161, 162, 179, 183, 187, 212, 218, 222, 256, 261, 264, 267, 284, 291, 295, 310, 312, 321, 329, 340, 354, 357, 363, 369, 410, 425, 443, 453, 496, 496, 497, 501, 504, 512, 538, 558, 599, 622, 630, 631], "q = (0, 0, 1/2)": [37, 37, 46, 46, 65, 65, 84, 84, 98, 98, 121, 121, 124, 124, 129, 129, 154, 154, 163, 163, 170, 170, 198, 198, 211, 211, 215, 215, 250, 250, 267, 267, 278, 278, 294, 294, 321, 321, 341, 341, 354, 354, 371, 371, 405, 405, 446, 446, 482, 482, 504, 504, 527, 527, 541, 541, 569, 569, 638, 638], "q = (0, 1/2, 1/2)": [42, 42, 68, 68, 71, 71, 81, 81, 87, 87, 115, 115, 134, 134, 136, 136, 147, 147, 159, 159, 167, 167, 179, 179, 194, 194, 221, 221, 245, 245, 255, 255, 298, 298, 306, 306, 311, 311, 343, 343, 356, 356, 362, 362, 428, 428, 434, 434, 479, 479, 496, 496, 526, 526, 544, 544, 605, 605, 617, 617], "q = (1/2, 1/2, 0)": [44, 44, 64, 64, 72, 72, 77, 77, 90, 90, 104, 104, 111, 111, 125, 125, 127, 127, 148, 148, 177, 177, 187, 187, 200, 200, 206, 206, 245, 245, 290, 290, 304, 304, 306, 306, 326, 326, 335, 335, 347, 347, 360, 360, 414, 414, 433, 433, 479, 479, 514, 514, 535, 535, 543, 543, 579, 579, 627, 627], "q = (1/2, 0, 1/2)": [49, 49, 55, 55, 76, 76, 86, 86, 91, 91, 98, 98, 120, 120, 131, 131, 141, 141, 149, 149, 179, 179, 180, 180, 200, 200, 225, 225, 250, 250, 274, 274, 290, 290, 300, 300, 319, 319, 342, 342, 350, 350, 360, 360, 413, 413, 448, 448, 483, 483, 496, 496, 514, 514, 554, 554, 612, 612, 631, 631], "q = (0, 1/2, 0)": [49, 49, 68, 68, 74, 74, 94, 94, 100, 100, 105, 105, 114, 114, 139, 139, 141, 141, 149, 149, 173, 173, 184, 184, 199, 199, 219, 219, 252, 252, 262, 262, 296, 296, 297, 297, 309, 309, 344, 344, 357, 357, 365, 365, 422, 422, 434, 434, 481, 481, 498, 498, 521, 521, 544, 544, 606, 606, 619, 619], "q = (1/2, 1/2, 1/2)": [58, 58, 59, 59, 64, 64, 93, 93, 93, 93, 103, 103, 115, 115, 118, 118, 125, 125, 140, 140, 174, 174, 190, 190, 196, 196, 218, 218, 260, 260, 278, 278, 304, 304, 315, 315, 315, 315, 345, 345, 346, 346, 361, 361, 416, 416, 434, 434, 472, 472, 501, 501, 529, 529, 556, 556, 578, 578, 627, 627]}, "dispersion_cm-1": {"(ζ, 0, 0)": {"ζ = 0": [0, 0, 0, 63, 70, 79, 79, 83, 92, 99, 108, 110, 117, 118, 118, 148, 151, 153, 163, 173, 173, 192, 199, 199, 203, 211, 229, 239, 246, 252, 261, 268, 270, 288, 293, 310, 320, 323, 328, 338, 343, 365, 366, 383, 397, 416, 446, 453, 467, 474, 490, 498, 518, 530, 536, 546, 562, 615, 636, 641], "ζ = 1/4*": [36, 42, 49, 60, 63, 76, 85, 91, 97, 99, 105, 108, 111, 129, 131, 132, 136, 144, 155, 157, 166, 177, 191, 195, 207, 211, 216, 223, 249, 255, 265, 279, 280, 287, 294, 299, 318, 328, 334, 337, 351, 351, 369, 370, 407, 424, 443, 453, 476, 482, 495, 499, 511, 517, 543, 556, 577, 618, 635, 637], "ζ = 1/2": [-54, 40, 51, 68, 80, 87, 90, 95, 96, 98, 98, 101, 109, 111, 132, 139, 146, 152, 153, 159, 161, 162, 179, 183, 187, 212, 218, 222, 256, 261, 264, 267, 284, 291, 295, 310, 312, 321, 329, 340, 354, 357, 363, 369, 410, 425, 443, 453, 496, 496, 497, 501, 504, 512, 538, 558, 599, 622, 630, 631]}, "(0, ζ, 0)": {"ζ = 0": [0, 0, 0, 64, 70, 79, 81, 82, 92, 102, 107, 110, 115, 117, 123, 136, 151, 156, 170, 172, 173, 185, 192, 203, 209, 212, 226, 239, 249, 252, 261, 267, 270, 276, 299, 310, 323, 328, 335, 338, 343, 350, 365, 383, 383, 403, 443, 453, 469, 486, 493, 498, 529, 530, 535, 546, 562, 613, 636, 641], "ζ = 1/4*": [32, 38, 56, 65, 70, 78, 84, 91, 99, 101, 107, 107, 111, 119, 131, 134, 140, 142, 166, 169, 173, 176, 182, 190, 205, 217, 219, 221, 252, 254, 260, 269, 281, 288, 290, 311, 312, 325, 331, 346, 350, 352, 369, 371, 402, 413, 437, 448, 475, 487, 499, 500, 512, 527, 539, 548, 576, 612, 629, 634], "ζ = 1/2": [49, 49, 68, 68, 74, 74, 94, 94, 100, 100, 105, 105, 114, 114, 139, 139, 141, 141, 149, 149, 173, 173, 184, 184, 199, 199, 219, 219, 252, 252, 262, 262, 296, 296, 297, 297, 309, 309, 344, 344, 357, 357, 365, 365, 422, 422, 434, 434, 481, 481, 498, 498, 521, 521, 544, 544, 606, 606, 619, 619]}, "(0, 0, ζ)": {"ζ = 0": [0, 0, 0, 63, 70, 79, 79, 88, 92, 99, 110, 112, 117, 118, 123, 148, 148, 151, 163, 173, 184, 192, 192, 199, 203, 211, 228, 239, 246, 252, 261, 268, 270, 278, 288, 310, 320, 323, 328, 343, 346, 365, 366, 382, 383, 397, 443, 453, 467, 486, 498, 518, 524, 530, 536, 546, 562, 570, 636, 641], "ζ = 1/4*": [20, 23, 45, 56, 62, 63, 85, 89, 95, 101, 112, 114, 119, 125, 127, 143, 148, 155, 156, 172, 173, 183, 196, 202, 206, 208, 223, 224, 248, 256, 260, 268, 274, 278, 290, 302, 320, 324, 335, 342, 350, 359, 370, 374, 396, 403, 444, 449, 475, 483, 501, 513, 525, 526, 541, 544, 565, 570, 637, 640], "ζ = 1/2": [37, 37, 46, 46, 65, 65, 84, 84, 98, 98, 121, 121, 124, 124, 129, 129, 154, 154, 163, 163, 170, 170, 198, 198, 211, 211, 215, 215, 250, 250, 267, 267, 278, 278, 294, 294, 321, 321, 341, 341, 354, 354, 371, 371, 405, 405, 446, 446, 482, 482, 504, 504, 527, 527, 541, 541, 569, 569, 638, 638]}}, "density_of_states": {"bin_width_cm-1": 40, "percent_of_modes": [1, 8, 12, 11, 8, 5, 6, 9, 8, 3, 5, 3, 7, 5, 2, 5, 0], "percent_imaginary": 0.2}, "mean_frequency_cm-1": null, "zero_point_energy_meV_per_atom": null, "vibrational_entropy_J_per_K_mol_atoms": null, "isochoric_heat_capacity_J_per_K_mol_atoms": null}, "structure": {"cell": {"a": 5.729, "b": 6.09, "c": 10.166, "beta": 124.54}, "sites": [["La", "4e", 0.2287, 0.0588, 0.7445], ["Sr", "2a", 0, 0, 0], ["Ir", "2d", 0.5, 0, 0.5], ["O", "4e", 0.1578, 0.1684, 0.4495], ["O", "4e", 0.2657, 0.7224, 0.4259], ["O", "4e", 0.4006, 0.0655, 0.2737]], "relaxed_in": "r²SCAN", "starting_structure": "a guess, made by putting other elements into a known structure and scaling its cell"}, "ground_state": {"method": "r²SCAN", "program": "our DFT code", "energy_above_hull_meV_per_atom": 75, "magnetic_order": "antiferromagnetic"}, "notes_on_the_results": {"notes": ["There are imaginary modes at 1 of the 8 wavevectors that were calculated. The lowest calculated mode is 54i cm⁻¹ at q = (1/2, 0, 0). It has 44% of its kinetic energy on O, 33% on La and 23% on Sr. O moves furthest. So the crystal would distort at 0 K, unless zero-point motion prevents it. Heat can make such a structure stable, which harmonic phonons can't show.", "The optical frequencies at Γ are without the shift of the longitudinal modes, which takes none above the highest.", "The sums over the modes don't count as values, since they need every mode to be real. With every imaginary mode, which is 0.2% of all, taken as a real one of the same size, the sums over the zone give a mean frequency of 280 cm⁻¹, a zero-point energy of 52.1 meV per atom, and at 298 K an entropy of 25.5 and a heat capacity of 20.8 J/(K·mol of atoms). The lowest gap in the spectrum runs from 455 to 467 cm⁻¹.", "The forces are those of its calculated antiferromagnetic order at 0 K.", "The remaining notes are on the crystal's structure and ground state.", "Without a U, the gap in r²SCAN of a compound with moments on an open d shell can be several times too narrow.", "Spin–orbit coupling takes the ground state's largest spin moment from 0.49 to 0.26 μB."]}, "run_times": {"this_property": ["Our DFT code, r²SCAN single point, 145 runs (spin-polarised): from 67 s (40 atoms, 96 k-points) to 7.0 min (80 atoms, 48 k-points) on 16 vCPUs, summing to 9.9 h.", "Our DFT code, PBEsol+U single point, 2 runs (40 atoms, 16 k-points, spin-polarised): 38 to 47 s each on 4 vCPUs (Intel Xeon).", "Our DFT code, PBEsol+U single point, 2 runs (40 atoms, spin-polarised): 31 s (96 k-points) and 39 s (72 k-points) on 16 vCPUs (Intel Xeon).", "Our DFT code, PBEsol+U search for the lowest filling of the orbitals (40 atoms, 9 k-points, spin-polarised, light settings): 6.8 min on 4 vCPUs (Intel Xeon).", "Our DFT code, PBEsol+U relaxation (40 atoms, 32 k-points, spin-polarised, 7 steps): 46 s on 16 vCPUs (Intel Xeon).", "Our DFT code, PBEsol+U single point with band energies, 2 runs (40 atoms, 72 k-points, spin-polarised): 45 s (bands at 20 k-points) and 71 s (bands at 101 k-points) on 16 vCPUs (Intel Xeon).", "Our DFT code, PBEsol+U DFPT permittivity and Born charges with their ground state (40 atoms, 72 k-points, further k-points of its own for the field's response, spin-polarised): 6.8 min on 16 vCPUs (Intel Xeon).", "phonopy, phonon spectrum and thermal properties from given force constants (20 atoms): 19 s on 4 vCPUs (Intel Xeon).", "phonopy, phonon density of states from given force constants (20 atoms): 5 s on 4 vCPUs (Intel Xeon).", "phonopy, phonon dispersion from given force constants (20 atoms): 3 s on 4 vCPUs (Intel Xeon).", "Together these used 162 vCPU-hours."]}}